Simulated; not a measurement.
{"formula": "La3BiSn4O14", "space_group": "R-3m", "property": "orbital make-up of the electronic states", "method": {"name": "r²SCAN, with Löwdin's projections of the states", "program": "our DFT code", "known_error": "In our tests on 61 crystals, our DFT code and VASP agreed within 0.05 eV on a centre and 1 point on a share nine times in ten, but another choice of orbitals often changes a share by 10 to 60% of itself, and typically moves a centre by 0.1 eV, or by 0.3 for an early metal's d and 0.7 for a metal's p."}, "notes": ["Our DFT code projects the states on free atoms' orbitals, made orthogonal by Löwdin's method, and our own script averages over energy, so counts and shares are approximate.", "A shell's centre is the mean energy of the middle 80% of its filled states, over all its element's atoms, and its marks are the means around their 10% and 90% points. Its count includes its share of the bonds, so a formally empty shell has one too.", "What a shell has below the lowest energy that is counted, as in the 2s bands of N, O and F, is left out, so its count can be short.", "Energies are from the valence-band top, and states are counted down to −12 eV, or −17 for Bi 6s and Sn 5s. A shell may have gaps between its marks, so its centre is a mean and needn't be a level. Weight in a distant band can pull a mark far out, and the centre too.", "The shares of the highest filled and the lowest empty state are means over any states that are degenerate with them. Those within 0.3 eV can differ, since a flatter band nearby can outweigh that state.", "The rest of the states lies in shells that aren't named, such as most elements' outer s, or in no orbital, as between the atoms. Most metals' empty p shells aren't projected on, so their neighbours' counts and shares take in part of that weight.", "The d shell of La is wide enough to take in part of the neighbours' states, so its weight in the filled states can be too high.", "The f shell of La is empty in the free atom, so its count is mixed in from other states, and its weight in the filled states depends much on the projection.", "These states are calculated without spin–orbit coupling, which would split Bi 6p and Sn 5p."], "values": {"filled_shells": {"La 5d": {"electrons_per_atom": 1.1, "centre_eV": -2.23, "lower_mark_eV": -4.1, "upper_mark_eV": -0.7}, "La 4f": {"electrons_per_atom": 0.2, "centre_eV": -1.3, "lower_mark_eV": -3.3, "upper_mark_eV": -0.3}, "Bi 6s": {"electrons_per_atom": 1.9, "centre_eV": -7.73, "lower_mark_eV": -9.2, "upper_mark_eV": -0.2}, "Bi 6p": {"electrons_per_atom": 1.2, "centre_eV": -3.16, "lower_mark_eV": -4.1, "upper_mark_eV": -1.7}, "Sn 5s": {"electrons_per_atom": 0.7, "centre_eV": -5.89, "lower_mark_eV": -8.4, "upper_mark_eV": -3.6}, "Sn 5p": {"electrons_per_atom": 0.9, "centre_eV": -3.29, "lower_mark_eV": -4.8, "upper_mark_eV": -1.7}, "O 2p": {"electrons_per_atom": 4.9, "centre_eV": -1.78, "lower_mark_eV": -4.4, "upper_mark_eV": -0.4}}, "shares_within_0.3_eV_of_the_valence_band_top_percent": {"O 2p": 89, "Bi 6s": 6, "La 5d": 2, "La 4f": 1, "the rest": 2}, "shares_within_0.3_eV_of_the_conduction_band_bottom_percent": {"Sn 5s": 36, "O 2p": 23, "Bi 6p": 4, "La 5d": 2, "Bi 6s": 2, "Sn 5p": 1, "the rest": 32}, "shares_of_the_highest_filled_state_percent": {"O 2p": 97, "La 5d": 1, "the rest": 2}, "shares_of_the_lowest_empty_state_percent": {"Sn 5s": 39, "O 2p": 21, "La 5d": 2, "Bi 6s": 2, "the rest": 36}}, "structure": {"cell": {"a": 7.58, "c": 18.472}, "sites": [["La", "9d", 0.5, 0, 0.5], ["Bi", "3a", 0, 0, 0], ["Sn", "3b", 0, 0, 0.5], ["Sn", "9e", 0.5, 0, 0], ["O", "6c", 0, 0, 0.1237], ["O", "18h", 0.1369, 0.8631, 0.4435], ["O", "18h", 0.1366, 0.8634, 0.6931]], "relaxed_in": "r²SCAN", "starting_structure": "a guess, made by putting other elements into another crystal's structure, and relaxing or resizing it with learned potentials"}, "ground_state": {"method": "r²SCAN", "program": "our DFT code", "energy_above_hull_meV_per_atom": 2, "magnetic_order": "none"}, "notes_on_the_results": {"notes": ["The remaining notes are on the crystal's structure and ground state.", "Without spin–orbit coupling, a wide gap in r²SCAN of an oxide of Bi is typically within about 10% of the measured edge of absorption."]}, "run_times": {"this_property": ["Our DFT code, r²SCAN single point with density of states (22 atoms, 4×4×4 k-mesh, 9×9×9 k-mesh for the density of states): 24 s on 16 vCPUs (AMD EPYC)."]}}